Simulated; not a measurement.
{"formula": "Cs2ZrGe3O9", "space_group": "P6_3/m", "property": "Bader charges", "method": {"name": "r²SCAN, with Bader's analysis of the density", "program": "our DFT code", "known_error": "In our tests on over 100 crystals, our DFT code's and VASP's mean charges of an element differed by 0.01 e in the median, and by about 0.3 e at most, in perchlorates, where our DFT code's match a calculation with all the electrons."}, "notes": ["A Bader charge is not an oxidation state: in a salt it's usually smaller, and in an alloy it also counts how the atoms share the space.", "Our own script averages the atoms' charges, and gives any maximum of the density on a bond between two like atoms of a non-metal or metalloid to those atoms.", "The remaining notes are on the crystal's structure and ground state.", "The gap in r²SCAN is typically 20 to 30% too narrow, by our tests."], "values": {"mean_charges_e": {"Cs": 0.89, "Zr": 2.78, "Ge": 2.48, "O": -1.33}, "mean_basin_volumes_Å3": {"Cs": 34.5, "Zr": 10.1, "Ge": 7.9, "O": 16.6}}, "structure": {"cell": {"a": 7.378, "c": 10.713}, "sites": [["Cs", "4f", "1/3", "2/3", 0.0591], ["Zr", "2b", 0, 0, 0], ["Ge", "6h", 0.3786, 0.1393, 0.25], ["O", "6h", 0.4932, 0.4154, 0.25], ["O", "12i", 0.0364, 0.7882, 0.612]], "relaxed_in": "r²SCAN", "starting_structure": "a guess, made by putting other elements into another crystal's structure, and relaxing or resizing it with learned potentials"}, "ground_state": {"method": "r²SCAN", "program": "our DFT code", "energy_above_hull_meV_per_atom": 0, "magnetic_order": "none"}, "run_times": {"this_property": ["Our DFT code, r²SCAN single point with Bader charges (30 atoms, 100 k-points): 7 s on 16 vCPUs (AMD EPYC)."]}}